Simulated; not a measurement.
{"formula": "MgPdGa2", "space_group": "Cmcm", "property": "plasma frequency and Fermi velocity", "method": {"name": "r²SCAN", "program": "The DFT code and BoltzTraP2 26.3.1", "known_error": "In our tests on 28 metals, its plasma frequencies missed the measured ones by 13% in the median and were mostly too high, most of all in the magnets Fe and FeSn, at 1.7 and 2.6 times the measured."}, "notes": ["BoltzTraP2 interpolated the bands from 13200 irreducible k-points. The sums over the Fermi surface are at 300 K, without spin–orbit coupling. The plasma frequency is Drude's, unscreened. All electrons are taken to have one mean free path λ, which isn't calculated. Correlations that make electrons heavier are left out."], "values": {"plasma_frequency_eV": 6.2, "rms_fermi_velocity_1e5_m_per_s": 9.16, "resistivity_times_mean_free_path_1e-16_ohm_m2": 12.4, "lowest_plasma_frequency_eV": 5.07, "highest_plasma_frequency_eV": 6.89, "resistivity_times_mean_free_path_along_best_axis_1e-16_ohm_m2": 10.3, "resistivity_times_mean_free_path_along_worst_axis_1e-16_ohm_m2": 17.0}, "structure": {"cell": {"a": 4.035, "b": 9.226, "c": 7.269}, "sites": [["Mg", "4c", 0, 0.0728, 0.25], ["Pd", "4c", 0, 0.7853, 0.25], ["Ga", "8f", 0, 0.3631, 0.0521]], "relaxed_in": "r²SCAN", "starting_structure": "a guess, made by putting other elements into a known structure and scaling its cell"}, "ground_state": {"method": "r²SCAN", "program": "dft", "energy_above_hull_meV_per_atom": 0, "magnetic_order": "none"}, "notes_on_the_results": {"notes": ["The plasma frequency is 6.89 eV along a, 6.47 along c and 5.07 along b, with a root mean square of 6.20. On their own k-mesh, these sums have 0.30 states per eV and atom at the Fermi level.", "The resistivity times λ is 10.3 × 10⁻¹⁶ Ω m² along a, 11.6 along c and 17.0 along b, with a harmonic mean of 12.4."]}, "run_times": {"this_property": ["r²SCAN single point with band energies (8 atoms, 400 k-points, bands at 102 k-points): 25 s on 4 vCPUs (AMD EPYC).", "r²SCAN single point with band energies, 18 runs (8 atoms, 400 k-points): from 10 s (bands at 320 k-points) to 40 s (bands at 1,886 k-points) on 16 vCPUs (AMD EPYC), summing to 6.5 min.", "BoltzTraP2, band interpolation and Boltzmann transport, 4 runs (8 atoms, 5 bands): from 13 s (102 irreducible k-points) to 27 s (1,777 irreducible k-points) on 4 vCPUs (Intel Xeon), summing to 66 s.", "BoltzTraP2, band interpolation and Boltzmann transport, 2 runs (8 atoms, 5 bands): 1.7 min (4,808 irreducible k-points) and 12 min (13,200 irreducible k-points) on 32 vCPUs.", "Together these used 9.4 vCPU-hours."]}}